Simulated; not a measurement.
{"formula": "SnMo6Te6", "space_group": "C2/m", "property": "orbital make-up of the electronic states", "method": {"name": "r²SCAN+rVV10, with Löwdin's projections of the states", "program": "our DFT code", "known_error": "In our tests on 61 crystals, our DFT code and VASP agreed within 0.05 eV on a centre and 1 point on a share nine times in ten, but another choice of orbitals often changes a share by 10 to 60% of itself, and typically moves a centre by 0.1 eV, or by 0.3 for an early metal's d and 0.7 for a metal's p."}, "notes": ["Our DFT code projects the states on free atoms' orbitals, made orthogonal by Löwdin's method, and our own script averages over energy, so counts and shares are approximate.", "A shell's centre is the mean energy of the middle 80% of its filled states, over all its element's atoms, and its marks are the means around their 10% and 90% points. Its count includes its share of the bonds, so a formally empty shell has one too.", "Energies are from the Fermi level, and states are counted down to −17 eV. A shell may have gaps between its marks, so its centre is a mean and needn't be a level. Weight in a distant band can pull a mark far out, and the centre too.", "Densities of states are of both spins, and are converged to about 5%, except beside narrow peaks and in dips. Those at the Fermi level are averaged over about 0.1 eV, so beside a steep edge they take in its tail.", "The rest of the states lies in shells that aren't named, such as most elements' outer s, or in no orbital, as between the atoms. Most metals' empty p shells aren't projected on, so their neighbours' counts and shares take in part of that weight.", "These states are calculated without spin–orbit coupling, which would split Sn 5p and Te 5p."], "caution": "The crystal's structure or ground state is in some doubt; see the notes after the results.", "structure": {"cell": {"a": 17.893, "b": 4.557, "c": 9.273, "beta": 115.29}, "sites": [["Sn", "2a", 0, 0, 0], ["Mo", "4i", 0.1585, 0, 0.3901], ["Mo", "4i", 0.2808, 0, 0.6821], ["Mo", "4i", 0.3123, 0, 0.429], ["Te", "4i", 0.1175, 0, 0.6496], ["Te", "4i", 0.1901, 0, 0.1105], ["Te", "4i", 0.4527, 0, 0.7292]], "relaxed_in": "r²SCAN+rVV10", "starting_structure": "a guess, made by putting other elements into another crystal's structure, and relaxing or resizing it with learned potentials"}, "values": {"filled_shells": {"Sn 5s": {"electrons_per_atom": 1.9, "centre_eV": -6.84, "lower_mark_eV": -9.7, "upper_mark_eV": -1.8}, "Sn 5p": {"electrons_per_atom": 1.9, "centre_eV": null, "lower_mark_eV": null, "upper_mark_eV": -1.7}, "Mo 4d": {"electrons_per_atom": 5.2, "centre_eV": -2.96, "lower_mark_eV": -5.4, "upper_mark_eV": -1.3}, "Te 5s": {"electrons_per_atom": 1.8, "centre_eV": -11.82, "lower_mark_eV": -12.6, "upper_mark_eV": -7.4}, "Te 5p": {"electrons_per_atom": 4.3, "centre_eV": -3.4, "lower_mark_eV": -5.5, "upper_mark_eV": -1.3}}, "states_at_the_fermi_level_per_eV_per_atom": 0.13, "mean_states_per_eV_per_atom_in_ranges_from_the_fermi_level": {"−1.5 to 0 eV": 0.47, "−0.3 to 0 eV": 0.076, "0 to 0.3 eV": 0.2, "0 to 1.5 eV": 0.75}, "shares_at_the_fermi_level_percent": {"Mo 4d": 70, "Te 5p": 19, "Sn 5p": 6, "Te 5s": 1, "the rest": 4}, "states_at_the_fermi_level_per_eV_per_atom_of_its_element": {"Sn 5s": 0.003, "Sn 5p": 0.096, "Mo 4d": 0.2, "Te 5s": 0.003, "Te 5p": 0.055}}, "ground_state": {"method": "r²SCAN+rVV10", "program": "our DFT code", "energy_above_hull_meV_per_atom": 12, "magnetic_order": "none"}, "notes_on_the_results": {"notes": ["Part of Sn 5p lies far down, among the s bands, which pull its lower mark down to −11.0 eV, and can pull its centre too, which comes out at −4.67 eV, so neither is given as a value.", "Within 1.5 eV of the Fermi level the density of states, per eV and atom and averaged over about 0.1 eV, is highest (1.35) at −1.35 eV. It stays above half of that from −2.98 to −1.12 eV, which reaches beyond those 1.5 eV. Within 1.5 eV of the Fermi level it is lowest (0.063) at −0.30 eV.", "The remaining notes are on the crystal's structure and ground state.", "The ground state's bands, in r²SCAN+rVV10, touch or overlap only slightly, and that functional can close a real gap."]}, "run_times": {"this_property": ["Our DFT code, r²SCAN+rVV10 single point with density of states (13 atoms, 320 k-points, 1,800-point k-mesh for the density of states): 1.8 min on 16 vCPUs (AMD EPYC)."]}}